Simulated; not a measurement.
{"property": "nucleation of a metal on a surface: a small cluster, flat against heaped", "metal": "Sb", "atoms": 4, "substrate": "bare TiN(111), ending in Ti", "series": ["Sb clusters on bare TiN(111), ending in Ti, by the number of atoms", "Clusters of 4 atoms on bare TiN(111), ending in Ti, by the metal", "Clusters of 4 Sb atoms, by the substrate"], "slab": "The slab was cut from the bulk crystal, with 7 atomic layers, of which 4 are Ti. The lowest 3 are held at the bulk's places. A held layer of O covers its back. Its cell has 96 atoms. This slab's lowest state is magnetic in r²SCAN+rVV10, and more weakly so in RPBE, which wasn't checked against a measurement.", "method": "Plane-wave PAW DFT, with a dipole correction, a 3×3 k-mesh and 0.15 eV of Gaussian smearing, from which the energies are extrapolated to none. PBEsol (cutoff 510 eV) chose the structures. r²SCAN+rVV10 (570 eV) and RPBE (510 eV) relaxed those again wherever they give a value, with no wider search. All are on r²SCAN+rVV10's lattice. In the DFT code each final energy had a search for lower electronic states with collinear spins, which doesn't try every magnetic order. There is no spin–orbit, zero-point or thermal term, and no vibrations were calculated. The free atom is in each method's lowest state, which needn't be the real atom's.", "search": "The learned potentials PET-MAD-S v1.6.0 and PET-OMat-S v1.0.0 (with D3) and a third one relaxed 450 random, grown and altered starts, and any that split or came within 4.3 Å of its periodic image was dropped. PBEsol at 450 eV on a 2×2 k-mesh shifted off Γ began to relax 14 of their low structures, and went on with 6, of which 1 had the full settings. A potential also chose some of the relaxations' steps, but every structure here ends on DFT's own forces (at most 0.06 eV/Å, or 0.08 in the other relaxed methods).", "definitions": "A cluster is heaped if an atom sits on top of others, or stands over 1.2 Å above one and clearly further from the slab, so an upright one counts. Any other is called flat, and can be tilted, puckered or even three-dimensional. Either may be a saddle. One under which a bond of the slab has parted counts apart, as reacted. Reactions, alloying and defects weren't searched for. But for their difference, the energies are of the lower of flat and heaped, and a positive binding is a gain.", "known_errors": "This method missed our own marks against measurements. In r²SCAN+rVV10, dimers' binding on metals had a median error of 47% (0.09 eV; always guessing the measured median gives 34%), too strong in 6 of 14, with the right sign in 10 of 11 changes over 0.1 eV. Lone atoms' binding, nearly all on metals, had a median error of 26% (0.53 eV; always guessing the measured median gives 15%), too strong in 21 of 26, with the right sign in 48 of 62 changes over 0.1 eV. Whether the flat cluster of six is the lower gave the observed wetting in 50 of 59 pairs, and wrongly said 'wets' in 9 and 'does not wet' in 0, while guessing that metals alone are wetted gets 50. No nitride, silica or passivated face was among these. A search of twice the effort from another seed, on 25 random pairs of this sort, ended over 0.1 eV lower for 8 of 129 structures and as much higher for 1 (by at most 1.2 eV, or 11% of that one's binding against free atoms). It found 6 forms that the first hadn't, and missed 3. With a denser mesh (and a metal one layer thicker) or a wider sheet, the binding per atom of 12 clusters of four against free atoms moved by at most 0.09 eV (2%). Heaped less flat moved by at most 0.11 eV (10% of its mean size), but for one case whose new search missed the lowest heap, by 2.0 eV.", "doubts": ["Some of these results are doubtful; see the notes after them."], "energies_eV": {"binding per atom, against lone adatoms": {"PBEsol": 0.07, "r²SCAN+rVV10": 0.02, "RPBE": 0.03}, "binding of the last atom, against a lone adatom": {"PBEsol": 0.1, "r²SCAN+rVV10": 0.03, "RPBE": 0.05}, "binding per atom, against free atoms": {"PBEsol": 5.11, "r²SCAN+rVV10": 4.85, "RPBE": 4.19}, "binding against two clusters, of 2 and 2 atoms": {"PBEsol": 0.16, "r²SCAN+rVV10": 0.07, "RPBE": 0.13}}, "agreement_on_the_sign": {"binding per atom, against lone adatoms": "too close to tell, as a value is within 0.04 eV of zero"}, "forms_not_found": {"heaped": "Of the heaped structures that PBEsol followed, 3 became flat and 1 came too near its periodic image."}, "structures_in_PBEsol": {"surface_cell_ang": [[10.35, 0.0], [-5.17, 8.96]], "flat": {"shape": "planar", "raised_atoms": 0, "distances_between_neighbours_ang": [3.39, 3.39, 3.39], "each_atom's_nearest_in_the_slab_ang": ["Ti 2.78, Ti 2.79, Ti 2.79", "Ti 2.78, Ti 2.79, Ti 2.79", "Ti 2.83, Ti 2.83, Ti 2.83", "Ti 2.78, Ti 2.79, Ti 2.79"], "heights_over_the_clean_slab's_highest_atom_but_H_ang": [2.18, 2.18, 2.22, 2.18], "largest_move_of_a_slab_atom_but_H_ang": 0.08, "bader_charge_e": -3.0, "atoms'_Hirshfeld_moments_muB": [0.0, 0.0, 0.0, 0.0], "moment_of_the_cell_muB": 0.0, "work_function_eV": 5.0, "binding_within_the_cluster_lifted_off_and_frozen_eV": 3.39, "binding_of_that_frozen_cluster_to_the_slab_eV": 17.06, "distance_to_its_periodic_image_ang": 6.0, "atoms_from_its_middle_ang": ["Sb -1.70 2.93 -0.01", "Sb -1.69 -2.93 -0.01", "Sb 0.00 0.00 0.03", "Sb 3.39 0.00 -0.01"], "nearest_slab_atoms_ang": ["Ti -0.85 -1.48 -2.22", "Ti -0.85 1.48 -2.22", "Ti 1.71 0.00 -2.22", "Ti -3.44 2.97 -2.18", "Ti 4.30 -1.50 -2.18", "Ti 4.30 1.49 -2.18", "Ti -0.86 4.47 -2.18", "Ti -3.44 -2.98 -2.18", "Ti -0.86 -4.47 -2.18", "N 0.00 0.00 -3.36"]}}, "lone_adatom": {"binding_against_the_free_atom_eV": {"PBEsol": 5.04, "r²SCAN+rVV10": 4.82, "RPBE": 4.16}, "in_PBEsol": {"each_atom's_nearest_in_the_slab_ang": ["Ti 2.77, Ti 2.77, Ti 2.77"], "heights_over_the_clean_slab's_highest_atom_but_H_ang": [2.16], "largest_move_of_a_slab_atom_but_H_ang": 0.03, "bader_charge_e": -0.93, "atoms'_Hirshfeld_moments_muB": [0.0], "moment_of_the_cell_muB": 4.7, "work_function_eV": 4.78}}, "free_atom's_unpaired_electrons": {"PBEsol": 3.0, "r²SCAN+rVV10": 3.0, "RPBE": 3.0}, "clean_slab_in_PBEsol": {"work_function_eV": 4.6}, "other_runs": "Those of the lone adatom, the clean slab and the other references are in this pair's record of two atoms, and each smaller cluster's in its own.", "notes_on_the_results": {"doubts": ["Under the flat cluster of 3, the slab's own moment changed by -7 μB in PBEsol.", "Under the flat cluster, the slab's own moment changed by -7 μB in PBEsol.", "The program questioned the state or energy of the lone adatom in RPBE (unconfirmed_state) and the flat cluster in r²SCAN+rVV10 (unconfirmed_state).", "The clean slab is magnetic in PBEsol, r²SCAN+rVV10 and RPBE, which may be an artefact, and the energies there include whatever of that magnetism the metal quenches."]}, "run_times": ["relaxations with a learned potential, and not DFT, 5 runs (100 atoms): 1 to 19 s each on one shared H100.", "search for a cluster's structures on the learned potential PET-MAD-S v1.6.0 (100 atoms): 450 s on 8 vCPUs (Intel Xeon).", "search for a cluster's structures on the learned potential PET-OMat-S v1.0.0 (100 atoms): 390 s on 8 vCPUs (Intel Xeon).", "PBEsol points of a first look at a cluster, in the DFT code, 6 runs (100 atoms): 113 to 251 s each on 16 vCPUs (AMD EPYC, AMD EPYC 9755, Intel Xeon, Intel Xeon 6975P-C).", "PBEsol points of a first look at a cluster (first steps chosen on PET-OMat-S v1.0.0, corrected to them), in the DFT code, 3 runs (100 atoms): 95 to 690 s each on 16 vCPUs (AMD EPYC, Intel Xeon).", "PBEsol points of a first look at a cluster (first steps chosen on PET-MAD-S v1.6.0, corrected to them), in the DFT code, 5 runs (100 atoms): 136 to 236 s each on 16 vCPUs (AMD EPYC, AMD EPYC 9755, Intel Xeon).", "PBEsol points that relax a cluster (first steps chosen on PET-OMat-S v1.0.0, corrected to them), in the DFT code (100 atoms): 296 s on 16 vCPUs (Intel Xeon 6975P-C).", "PBEsol points that relax a cluster, in the DFT code, 3 runs (100 atoms): 68 to 1,056 s each on 16 vCPUs (AMD EPYC 9755, Intel Xeon 6975P-C).", "PBEsol points that relax a cluster (first steps chosen on PET-MAD-S v1.6.0, corrected to them), in the DFT code (100 atoms): 841 s on 16 vCPUs (Intel Xeon).", "PBEsol points that relax a cluster, with the search for lower states (first steps chosen on PET-OMat-S v1.0.0, corrected to them), in the DFT code (100 atoms): 797 s on 32 vCPUs (Intel Xeon).", "r²SCAN+rVV10 points that relax a cluster, with the search for lower states (first steps chosen on PET-OMat-S v1.0.0, corrected to them), in the DFT code (100 atoms): 2,454 s on 32 vCPUs (AMD EPYC 9755).", "RPBE points that relax a cluster, with the search for lower states (first steps chosen on PET-OMat-S v1.0.0, corrected to them), in the DFT code (100 atoms): 312 s on 32 vCPUs (AMD EPYC).", "PBEsol single points of a cluster lifted off its slab, with the search for lower states, in the DFT code (4 atoms): 30 s on 8 vCPUs (AMD EPYC 9755)."]}